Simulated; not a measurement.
{"property": "local vibrational modes of a defect", "host": "wurtzite ZnO", "formula": "ZnO", "defect": "N on a site of O paired with N on a site of O", "symbol": "N_O–N_O", "charge": "-1", "space_group_of_the_host": "P6_3mc", "series": ["Local modes of N on a site of O paired with another defect, in wurtzite ZnO", "Local modes of N_O–N_O in wurtzite ZnO, by charge", "Local modes of N_O–N_O(-1) across hosts"], "method": "Every value is calculated by DFT, and not measured, in the plane-wave PAW program VASP 6.6.1, and is in the meta-GGA r²SCAN unless it's under another method's name. The cell has 72 sites, on the lattice of r²SCAN in our DFT code, with one mean-value k-point, a cutoff of 500 eV and the PAW files N_GW_new, O_GW_new and Zn_GW. Its charge has a uniform background, and its forces no correction for that. Each run began with a rough one in PBEsol, from neutral atoms, whose mismatch in charge can set off a BRMIX warning there. The form and spin that it starts from were the lowest at this charge in HSE06, in a search of many sites, shapes and spins in our DFT code, on an earlier build, in which this charge is stable for some Fermi levels. That leaves out states whose carrier spreads into the host's bands. Such a search misses a lower form in about 4% of cases. r²SCAN relaxed that start, and moved each light atom (N#2 and N#1) by ±0.02 Å along three axes. The other force constants began as the perfect supercell's in r²SCAN, with guessed springs for new bonds. Those that a local mode needs were then calculated, by further moves along it, until at least 95% of it lay along calculated moves. That analysis is by our own code. To compare methods, the screened hybrid HSE06 and the GGAs PBEsol and RPBE were each set to relax the defect in that cell, and to move it there along the highest of those modes, up to three (only the highest of a degenerate set), allowing for a small change in their shape. All keep that one lattice. Each method's own would change its values. There is no dispersion term, spin–orbit coupling, temperature or zero-point expansion of the lattice.", "lab_check": "For modes of heavier atoms, r²SCAN passed a check against 45 measured lines in semiconductors, with none in an oxide. It found no mode for one. Its harmonic values of the rest were 2.0% off on average and 9% at worst, and its changes between defects in one host were 8% off, with the right sign in 269 of the 270 that were over 3%. HSE06 was about 2% off, and PBEsol and RPBE 3 to 4% too low. Over both H and heavier atoms, 45 isotope shifts were 4.6% off. Most of the measured lines were read in abstracts, reviews and tables, and no mode in a gap of the host's bands was among them.", "known_error": "In 95 defects in oxides, nitrides and other crystals with wide gaps, a cell of about twice this size changed local modes by 0.5% on average and 2.6% at most, but for one that relaxed otherwise. A 2×2×2 k-mesh changed those of about 120 defects by 0.2% on average and 3% at most. Harder PAW files at 950 eV changed 115 defects' modes by 0.5% on average and 7% at most. Moving every atom changed three defects' by at most 0.2%. A mode near a band's edge can count as local in one cell and not in another, and one can be missed if it's weakly localised, above all in a gap, or if it lies mostly on a displaced neighbour. Under 1,000 cm⁻¹ HSE06's values, which come from its forces, are now and then rough. ", "definitions": "A local mode here lies outside the perfect crystal's phonon bands (over 1% above their top, or in a gap and 2.5% clear of them), and has at least 30% of its kinetic energy on the light atoms and their neighbours. The defect's other atoms may have modes of their own, which are given apart, and only where they were calculated and lie over 2% above the bands. The point group is that of the atoms within about 3 Å of the defect, to 0.05 Å. Modes that it makes degenerate are given as one, at their mean, since the cell's shape and its k-points can split them, and can lower the point group too. Wavenumbers are harmonic unless they're called anharmonic, and are for each element's commonest isotope. Whether a mode shows in infrared absorption or Raman scattering isn't calculated. A light atom's force constants and own wavenumbers are with every other atom held, along its three principal axes, and aren't lines of a spectrum. Its quartiles are those of the wavenumbers among which its kinetic energy along that axis is shared once all atoms move. Inside the host's bands these are rough, since they rest mostly on the perfect crystal's force constants, and are no sharp lines. A small v is a vacancy.", "structure_in_r²SCAN": {"shape": "One N lies on a 4-fold site of O, with 4 Zn at 1.93 to 1.94 Å. One N lies on a 4-fold site of O, with 4 Zn at 1.92 to 1.95 Å. Those two atoms are 3.13 Å apart.", "point_group": "Cs", "atoms_Å": {"N#1": "0.000 0.000 0.000", "N#2": "1.584 0.911 -2.536", "Zn#3": "3.169 0.012 -1.917", "Zn#4": "1.599 2.735 -1.921", "Zn#5": "0.030 -1.835 0.603", "Zn#6": "-1.577 0.938 0.604", "Zn#7": "1.580 0.917 0.634", "Zn#8": "-0.020 -0.019 -1.937", "Zn#9": "1.551 0.887 -4.484"}, "largest_force_left_eV/Å": 0.008}, "electrons_in_r²SCAN": {"net_spin_μB": 1, "moments_in_the_atoms'_spheres_μB": {"N#1": 0.27, "N#2": 0.28, "Zn#8": 0.08}, "least_gap_within_one_spin_at_the_k_point_eV": 0.73, "energies_of_other_net_spins_above_it_unrelaxed_eV": {"3 μB": 2.1}}, "top_of_the_host's_phonon_bands_in_r²SCAN": "584 cm⁻¹, from the force constants of a perfect cell of 140 sites. Those lack the long-range field of the longest longitudinal optical waves, which may lie higher, or in a gap. Without that field a gap among the optical bands can also close, and a mode in it then isn't listed.", "local_modes": [{"r²SCAN_wavenumber_cm⁻¹": 613, "degeneracy": 1, "lies": "5% above the host's phonon bands, but so near them that the longest longitudinal optical waves, which the cell lacks, may reach it", "motion": "It's shared by N#1 and N#2.", "shares_of_its_kinetic_energy": {"N#2": 0.53, "N#1": 0.26, "Zn#3": 0.03, "Zn#4": 0.02}, "moves_for_a_longest_of_1": {"N#1": "-0.36 0.60 0.01", "N#2": "-0.53 0.85 -0.04", "Zn#3": "0.08 -0.05 0.03", "Zn#4": "0.00 -0.09 -0.03", "Zn#5": "0.00 -0.06 0.02", "Zn#6": "0.05 -0.04 -0.02"}, "changes_of_bonds_with_those_moves": {"N#2–Zn#3": 0.95, "N#2–Zn#4": -0.88, "N#1–Zn#5": 0.64, "N#1–Zn#6": -0.65}, "direction_of_N#2's_move": "88° from the c axis", "isotopes_in_r²SCAN": [{"change": "¹⁵N in place of ¹⁴N at N#2 and N#1", "wavenumber_cm⁻¹": 598, "shift_cm⁻¹": -15.8}], "by_method_cm⁻¹": {"r²SCAN": 613, "HSE06": 622, "PBEsol": 600, "RPBE": 613}, "methods'_range_as_%_of_their_mean": 3.6}, {"r²SCAN_wavenumber_cm⁻¹": 603, "degeneracy": 1, "lies": "3% above the host's phonon bands, but so near them that the longest longitudinal optical waves, which the cell lacks, may reach it", "motion": "It's shared by N#1 and N#2.", "shares_of_its_kinetic_energy": {"N#1": 0.53, "N#2": 0.29, "Zn#5": 0.02, "Zn#6": 0.02}, "moves_for_a_longest_of_1": {"N#1": "-0.46 0.89 0.01", "N#2": "0.45 -0.57 0.11", "Zn#3": "-0.07 0.04 -0.03", "Zn#4": "0.00 0.06 0.02", "Zn#5": "0.00 -0.09 0.03", "Zn#6": "0.07 -0.05 -0.03"}, "changes_of_bonds_with_those_moves": {"N#2–Zn#3": -0.76, "N#2–Zn#4": 0.57, "N#2–Zn#9": 0.12, "N#1–Zn#5": 0.95, "N#1–Zn#6": -0.9}, "direction_of_N#1's_move": "90° from the c axis", "isotopes_in_r²SCAN": [{"change": "¹⁵N in place of ¹⁴N at N#2 and N#1", "no_value": "It then mixes with other modes, or no longer counts as local."}], "by_method_cm⁻¹": {"r²SCAN": 603, "HSE06": 608, "PBEsol": 593, "RPBE": 605}, "methods'_range_as_%_of_their_mean": 2.5}, {"r²SCAN_wavenumber_cm⁻¹": 602, "degeneracy": 1, "lies": "3% above the host's phonon bands, but so near them that the longest longitudinal optical waves, which the cell lacks, may reach it", "shares_of_its_kinetic_energy": {"N#2": 0.72, "N#1": 0.07, "Zn#4": 0.03}, "moves_for_a_longest_of_1": {"N#1": "0.29 0.07 -0.01", "N#2": "0.55 0.45 0.71", "Zn#3": "-0.05 0.03 -0.02", "Zn#4": "0.00 -0.08 -0.03", "Zn#9": "-0.01 0.00 -0.07"}, "changes_of_bonds_with_those_moves": {"N#2–Zn#3": -0.54, "N#2–Zn#4": -0.74, "N#2–Zn#8": 0.49, "N#2–Zn#9": 0.79, "N#1–Zn#6": 0.23, "N#1–Zn#7": -0.3}, "direction_of_N#2's_move": "45° from the c axis", "isotopes_in_r²SCAN": [{"change": "¹⁵N in place of ¹⁴N at N#2 and N#1", "no_value": "It then mixes with other modes, or no longer counts as local."}], "by_method_cm⁻¹": {"r²SCAN": 602, "HSE06": 607, "PBEsol": 589, "RPBE": 603}, "methods'_range_as_%_of_their_mean": 3.0}], "light_atoms_in_r²SCAN": [{"atom": "N#2", "neighbours_Å": {"Zn#3": 1.924, "Zn#4": 1.925, "Zn#8": 1.948, "Zn#9": 1.949}, "principal_axes": [{"axis": "-0.53 0.84 -0.04", "force_constant_eV/Å²": 16.8, "own_wavenumber_cm⁻¹": 571, "quartiles_cm⁻¹": [600, 610, 610]}, {"axis": "-0.60 -0.41 -0.69", "force_constant_eV/Å²": 16.2, "own_wavenumber_cm⁻¹": 561, "quartiles_cm⁻¹": [590, 600, 600]}, {"axis": "0.60 0.34 -0.73", "force_constant_eV/Å²": 12.6, "own_wavenumber_cm⁻¹": 494, "quartiles_cm⁻¹": [480, 520, 540]}]}, {"atom": "N#1", "neighbours_Å": {"Zn#5": 1.932, "Zn#6": 1.932, "Zn#7": 1.934, "Zn#8": 1.937}, "principal_axes": [{"axis": "-0.50 0.87 0.01", "force_constant_eV/Å²": 16.6, "own_wavenumber_cm⁻¹": 567, "quartiles_cm⁻¹": [600, 600, 610]}, {"axis": "0.86 0.49 0.14", "force_constant_eV/Å²": 15.3, "own_wavenumber_cm⁻¹": 545, "quartiles_cm⁻¹": [540, 590, 590]}, {"axis": "-0.12 -0.08 0.99", "force_constant_eV/Å²": 14.0, "own_wavenumber_cm⁻¹": 522, "quartiles_cm⁻¹": [510, 570, 570]}]}], "bonds_by_method_Å": {"mean from N#2 to Zn#3, Zn#4, Zn#8 and Zn#9": {"r²SCAN": 1.937, "HSE06": 1.947, "PBEsol": 1.93, "RPBE": 1.931}, "mean from N#1 to Zn#5, Zn#6, Zn#7 and Zn#8": {"r²SCAN": 1.934, "HSE06": 1.941, "PBEsol": 1.926, "RPBE": 1.928}}, "host_crystal": {"primitive_cell_Å": ["3.2354 0.0000 0.0000", "-1.6177 2.8020 0.0000", "0.0000 0.0000 5.2115"], "supercell_matrices": {"72 sites": [[-1, -3, -1], [1, 3, -1], [3, 0, -1]]}}, "run_times": ["r²SCAN relaxation, force constants and local modes, in VASP, in the small cell (72 atoms): 10,283 s on 16 vCPUs (AMD EPYC).", "HSE06 relaxation and displacements, in VASP, in the small cell (72 atoms): 5,682 s on 32 vCPUs (AMD EPYC).", "PBEsol relaxation and displacements, in VASP, in the small cell (72 atoms): 1,365 s on 16 vCPUs (AMD EPYC).", "RPBE relaxation and displacements, in VASP, in the small cell (72 atoms): 2,164 s on 16 vCPUs (AMD EPYC).", "r²SCAN single point at another spin, in VASP, in the small cell (72 atoms): 259 s on 16 vCPUs (AMD EPYC)."]}